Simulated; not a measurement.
{"material": "Fm-3m CaO(100) on I-4 Cu₂ZnSnS₄(001)", "family": "junctions of semiconductors and insulators", "design": {"substrate": "Cu2ZnSnS4", "film": "CaO", "fit": 1}, "method": "One abrupt interface between two stoichiometric slabs in vacuum, at 0 K, with the film strained to the substrate. Indices are on the axes of each space group's standard setting. Each crystal was relaxed beforehand in r²SCAN+rVV10 in VASP. The learned potential PET-MAD ranked its faces and endings, and with D3 chose the arrangement, and but for magnetic metals and some other magnets set the film's thinning and inner displacements and each slab's far face, which DFT holds as they are. r²SCAN+rVV10 in our DFT code (PAW, 480 eV, dipole correction) relaxed up to 6 Å on each side of the interface, and the same atoms of each slab alone, for up to three pairs of endings. The values are those of the pair whose joined cell has the lowest energy in that DFT, once their unlike far faces are allowed for. The joined cells have the same atoms, and what one far face costs more than another is taken from single points of the same method, on slabs as wide as one repeat of the ending, which have those far faces, as the potential relaxed them, under the same top. Band edges are those of the unstrained bulk crystals in HSE06, plus any spin–orbit shift, lined up by the atoms' potentials in each slab's middle, and followed to the interface along any field there. The spin–orbit shifts of Cu₂ZnSnS₄ are from r²SCAN in VASP.", "check_against_measurements": {"summary": "The valence offsets were compared with published measurements on 103 pairs, whatever face was measured, and the conduction offsets on 40, many of them derived from measured gaps. They were 0.91 and 0.93 eV off (root mean square). Half of the valence offsets were within 0.38 eV, but 19 missed by over 1 eV, and the worst by 3.9 eV. Sorted afterwards, those with a face that is said to be made neutral by a partly filled plane, or with a warning of a field, did no better than predicting no change, and those with a gap of over 6 eV were about 1.2 eV off. The work and the dipole are unchecked. About a fifth of the library was added after this comparison: most of its magnets, ordered alloys and semimetals, every crystal of over 24 atoms, and those with Pr, Nd or a noble gas.", "properties": {"valence offset": {"bar": "missed, with a mean error in a change of 0.92 eV, against a bar of 0.35 and 1.76 for predicting no change", "least_change_taken_as_resolved": "0.95 eV"}, "conduction offset": {"bar": "missed, with a mean error in a change of 0.70 eV, against a bar of 0.35 and 1.42 for predicting no change", "least_change_taken_as_resolved": "0.95 eV"}}}, "known_limit": "Our DFT code often warns that a k-mesh, which is shifted off Γ, lacks the crystal's symmetry. For 107 bulk crystals with that warning, the HSE06 gaps were within 0.1 eV of VASP's. Its effect on the slabs is untested.", "warnings": ["Nothing tests how far the two crystals would react in time, or whether this interface could be grown. Other faces, endings or oxygen contents can give very different values."], "caution": "Some of these results are doubtful; see the notes after them.", "substrate": {"formula": "Cu2ZnSnS4", "space_group": "I-4", "lattice_lengths_A": [5.396, 5.396, 10.769], "face": "(001)", "cells_in_the_ending": 2, "outer_planes_before_relaxing": "CuZn, S₄ at 1.3 Å, Cu₂Sn₂ at 2.7 Å", "on_the_relaxed_bare_face": "each element's outermost atom lies at a depth of 0.0 Å for Cu, 0.0 Å for S, 0.1 Å for Zn and 1.5 Å for Sn", "hse06_gap_eV": 1.33, "r2scan_rvv10_gap_without_spin_orbit_coupling_eV": 0.49, "spin_orbit_coupling_included": true, "bare_ionisation_energy_eV": 5.64, "bare_electron_affinity_eV": 4.31}, "film": {"formula": "CaO", "space_group": "Fm-3m", "lattice_lengths_A": [4.793, 4.793, 4.793], "face": "(100)", "cells_in_the_ending": 1, "outer_planes_before_relaxing": "CaO, CaO at 2.4 Å", "on_the_relaxed_bare_face": "each element's outermost atom lies at a depth of 0.0 Å for Ca and 0.0 Å for O", "note": "The lattice lengths are the unstrained crystal's, and the bare levels the strained film's.", "hse06_gap_eV": 5.31, "r2scan_rvv10_gap_without_spin_orbit_coupling_eV": 4.16, "spin_orbit_coupling_included": false, "bare_ionisation_energy_eV": 5.25, "bare_electron_affinity_eV": -0.06}, "fit": "5 cells of CaO(100) on 2 of Cu₂ZnSnS₄(001), with [031] along [110], in 58.2 Å² and 160 atoms; the film is strained by +0.7% and +0.7% in the plane and −0.1% along its normal", "values": {"valence_offset_eV": -1.78, "conduction_offset_eV": 2.2, "work_of_separation_J_per_m2": 0.88, "shortest_distance_across_A": 1.93, "interface_dipole_eV": -2.17, "alignment": "straddling (type I), with the lower conduction edge in Cu₂ZnSnS₄ and the higher valence edge in Cu₂ZnSnS₄"}, "standard_errors": {}, "definitions": {"valence_offset_eV": "The film's valence edge less the substrate's.", "conduction_offset_eV": "The film's conduction edge less the substrate's.", "work_of_separation_J_per_m2": "The energy to part the interface into two relaxed slabs, with the film still strained.", "shortest_distance_across_A": "The shortest distance between an atom of the substrate and one of the film.", "interface_dipole_eV": "How far joining raises the film's levels against the substrate's, from where a common vacuum level puts them."}, "search": ["the learned potential PET-MAD, with D3's dispersion, relaxed 32 placings of 2 pairs of endings, and has a work of separation of 0.96 J/m² for this one", "Cu₂ZnSnS₄(001) is made neutral by a partly filled outer plane, and ends, before relaxing and in 2 cells of its face, in CuZn, S₄ at 1.3 Å, Cu₂Sn₂ at 2.7 Å", "CaO ends, before relaxing and in one cell of its face, in CaO, CaO at 2.4 Å"], "other_endings": ["in the same DFT with Cu₂ZnSnS₄ ending in CuSn, S₄ at 1.4 Å, Cu₂Zn₂ at 2.7 Å, which ranks 0.14 J/m² behind: valence offset −1.59 eV, conduction offset +2.40 eV, dipole −1.43 eV and work of separation 1.00 J/m², with a bare ionisation energy of 5.09 eV for Cu₂ZnSnS₄ and O–Cu nearest across (its joined cell's furthest atom, of Sn, moved 2.28 Å; less sure, for a field in a slab, next to no gap in the joined cell, states deep in a bare slab's gap, a rearranged joined cell and a rearranged bare slab)"], "bonding": "shortest distance across 1.93 Å (O–Zn, the film's atom first); contacts within 1.17 times their covalent radii and 0.7 Å of both atoms' shortest: O–Zn 1.7 per nm² at 1.93 Å, O–Cu 1.7 per nm² at 2.01 Å, Ca–S 6.9 per nm² at 2.91–3.04 Å", "structure": {"cell_A": [[5.396, 5.396, 0.0], [-5.396, 5.396, 0.0], [0.0, 0.0, 60.48]], "symbols": "Cu Zn S S S S Cu Sn Cu Sn S S S S Cu Zn Cu Zn S S S S Cu Sn Cu Sn S S S S Cu Zn Cu Zn S S S S Cu Sn Cu Sn S S S S Cu Zn Cu Zn S S S S Cu Sn Cu Sn S S S S Cu Zn Cu Zn S S S S Cu Sn Cu Sn S S S S Cu Zn Ca O Ca O Ca O Ca O Ca O Ca O Ca O Ca O Ca O Ca O Ca O Ca O Ca O Ca O Ca O Ca O Ca O Ca O Ca O Ca O Ca O Ca O Ca O Ca O Ca O Ca O Ca O Ca O Ca O Ca O Ca O Ca O Ca O Ca O Ca O Ca O Ca O Ca O Ca O Ca O", "substrate_atoms": 80, "positions_from_the_learned_potential_A": [[2.67, 2.72, 7.93], [0.03, 10.75, 8.1], [1.31, 1.46, 8.89], [-1.31, 9.31, 8.88], [1.28, 6.79, 8.49], [-1.29, 3.99, 8.49], [-0.23, 2.87, 10.11], [-2.44, 5.2, 10.08], [0.24, 7.92, 10.1], [2.46, 5.6, 10.07], [1.25, 4.0, 11.47], [-1.24, 6.79, 11.48], [1.3, 9.43, 11.47], [-1.3, 1.37, 11.48], [5.39, 5.4, 12.77], [2.7, 2.7, 12.75], [0.0, 5.39, 12.8], [2.69, 8.1, 12.78], [4.0, 4.13, 14.07], [-4.0, 6.67, 14.07], [-1.39, 4.13, 14.07], [1.39, 6.67, 14.07], [2.7, 5.4, 15.47], [0.0, 8.09, 15.47], [-2.7, 5.4, 15.47], [0.0, 2.7, 15.47], [3.97, 6.7, 16.86], [-3.97, 4.09, 16.86], [-1.43, 6.7, 16.86], [1.43, 4.09, 16.86], [2.7, 2.7, 18.16], [-5.4, 5.4, 18.16], [-2.7, 2.7, 18.16], [0.0, 5.4, 18.16], [1.31, 1.43, 19.46], [-1.31, 9.36, 19.46], [1.31, 6.82, 19.46], [-1.31, 3.97, 19.46], [0.0, 2.7, 20.85], [-2.7, 5.4, 20.85], [0.0, 8.09, 20.85], [2.7, 5.4, 20.85], [1.27, 4.0, 22.24], [-1.27, 6.79, 22.24], [1.27, 9.4, 22.24], [-1.27, 1.39, 22.24], [0.0, 0.0, 23.54], [2.7, 2.7, 23.54], [0.0, 5.4, 23.54], [-2.7, 2.7, 23.54], [4.0, 4.13, 24.84], [-4.0, 6.67, 24.84], [-1.39, 4.13, 24.84], [1.39, 6.67, 24.84], [2.7, 5.4, 26.23], [0.0, 8.09, 26.23], [-2.7, 5.4, 26.23], [0.0, 2.7, 26.23], [3.97, 6.7, 27.63], [-3.97, 4.09, 27.63], [-1.43, 6.7, 27.63], [1.43, 4.09, 27.63], [2.7, 2.7, 28.92], [-5.38, 5.4, 28.93], [2.69, 8.09, 28.93], [-0.02, 5.37, 28.93], [1.27, 1.48, 30.22], [-1.27, 9.34, 30.19], [1.33, 6.78, 30.2], [-1.36, 3.99, 30.26], [-0.15, 2.64, 31.68], [-2.6, 5.58, 31.63], [0.13, 8.13, 31.63], [2.64, 5.26, 31.59], [1.51, 3.61, 32.93], [-1.0, 6.76, 33.06], [-4.34, 4.44, 32.89], [3.8, 6.83, 33.06], [0.39, 5.26, 33.88], [2.03, 8.06, 33.8], [-0.38, 1.77, 52.55], [-1.46, 3.93, 52.52], [-1.45, 3.93, 50.19], [-0.38, 1.77, 50.18], [-0.38, 1.77, 47.81], [-1.45, 3.93, 47.81], [-1.45, 3.93, 45.41], [-0.38, 1.77, 45.41], [-0.38, 1.77, 43.02], [-1.45, 3.93, 43.02], [-1.45, 3.93, 40.62], [-0.38, 1.77, 40.62], [-0.36, 1.78, 38.25], [-1.47, 3.93, 38.23], [-1.42, 3.95, 35.92], [-0.35, 1.81, 35.99], [-2.53, 6.09, 52.55], [1.78, 2.85, 52.52], [1.78, 2.85, 50.19], [-2.54, 6.09, 50.18], [-2.53, 6.09, 47.81], [1.78, 2.85, 47.81], [1.78, 2.85, 45.41], [-2.53, 6.09, 45.41], [-2.53, 6.09, 43.02], [1.78, 2.85, 43.02], [1.78, 2.85, 40.62], [-2.53, 6.09, 40.62], [-2.56, 6.09, 38.26], [1.78, 2.87, 38.25], [1.8, 2.82, 35.78], [-2.58, 6.06, 36.01], [-1.46, 9.33, 52.55], [2.86, 6.09, 52.52], [2.86, 6.09, 50.19], [-1.46, 9.33, 50.18], [-1.45, 9.33, 47.81], [2.86, 6.09, 47.81], [2.86, 6.09, 45.41], [-1.45, 9.33, 45.41], [-1.45, 9.33, 43.02], [2.86, 6.09, 43.02], [2.86, 6.09, 40.62], [-1.45, 9.33, 40.62], [-1.45, 9.33, 38.25], [2.85, 6.1, 38.23], [2.96, 6.0, 35.85], [-1.44, 9.33, 35.98], [1.78, 8.25, 52.55], [-4.69, 5.01, 52.52], [-4.69, 5.01, 50.19], [1.78, 8.25, 50.18], [1.78, 8.25, 47.81], [-4.69, 5.01, 47.81], [-4.69, 5.01, 45.41], [1.78, 8.25, 45.41], [1.78, 8.25, 43.02], [-4.69, 5.01, 43.02], [-4.69, 5.01, 40.62], [1.78, 8.25, 40.62], [1.77, 8.24, 38.23], [-4.68, 4.98, 38.24], [-4.71, 5.09, 35.79], [1.81, 8.17, 35.72], [0.7, 5.01, 52.55], [-0.38, 7.17, 52.52], [-0.37, 7.17, 50.19], [0.7, 5.01, 50.18], [0.7, 5.01, 47.81], [-0.38, 7.17, 47.81], [-0.38, 7.17, 45.41], [0.7, 5.01, 45.41], [0.7, 5.01, 43.02], [-0.38, 7.17, 43.02], [-0.38, 7.17, 40.62], [0.7, 5.01, 40.62], [0.72, 5.01, 38.23], [-0.36, 7.17, 38.24], [-0.51, 7.2, 35.88], [0.67, 5.06, 35.88]], "relaxed_positions_A": [[2.67, 2.72, 7.93], [0.03, 10.75, 8.1], [1.31, 1.46, 8.89], [-1.31, 9.31, 8.88], [1.28, 6.79, 8.49], [-1.29, 3.99, 8.49], [-0.23, 2.87, 10.11], [-2.44, 5.2, 10.08], [0.24, 7.92, 10.1], [2.46, 5.6, 10.07], [1.25, 4.0, 11.47], [-1.24, 6.79, 11.48], [1.3, 9.43, 11.47], [-1.3, 1.37, 11.48], [5.39, 5.4, 12.77], [2.7, 2.7, 12.75], [0.0, 5.39, 12.8], [2.69, 8.1, 12.78], [4.0, 4.13, 14.07], [-4.0, 6.67, 14.07], [-1.39, 4.13, 14.07], [1.39, 6.67, 14.07], [2.7, 5.4, 15.47], [0.0, 8.09, 15.47], [-2.7, 5.4, 15.47], [0.0, 2.7, 15.47], [3.97, 6.7, 16.86], [-3.97, 4.09, 16.86], [-1.43, 6.7, 16.86], [1.43, 4.09, 16.86], [2.7, 2.7, 18.16], [-5.4, 5.4, 18.16], [-2.7, 2.7, 18.16], [0.0, 5.4, 18.16], [1.31, 1.43, 19.46], [-1.31, 9.36, 19.46], [1.31, 6.82, 19.46], [-1.31, 3.97, 19.46], [0.0, 2.7, 20.85], [-2.7, 5.4, 20.85], [0.0, 8.09, 20.85], [2.7, 5.4, 20.85], [1.27, 4.0, 22.24], [-1.27, 6.79, 22.24], [1.27, 9.4, 22.24], [-1.27, 1.39, 22.24], [0.0, 0.0, 23.54], [2.7, 2.7, 23.54], [0.0, 5.4, 23.54], [-2.7, 2.7, 23.54], [4.0, 4.13, 24.84], [-4.0, 6.67, 24.84], [-1.39, 4.13, 24.84], [1.39, 6.67, 24.84], [2.7, 5.4, 26.23], [0.0, 8.09, 26.23], [-2.7, 5.4, 26.23], [0.0, 2.7, 26.23], [3.97, 6.7, 27.63], [-3.97, 4.09, 27.63], [-1.43, 6.7, 27.63], [1.43, 4.09, 27.63], [2.7, 2.7, 28.92], [-5.37, 5.41, 28.93], [2.68, 8.09, 28.92], [-0.02, 5.37, 28.93], [1.28, 1.48, 30.23], [-1.27, 9.34, 30.2], [1.31, 6.79, 30.21], [-1.35, 3.96, 30.25], [-0.15, 2.65, 31.68], [-2.58, 5.56, 31.62], [0.1, 8.14, 31.63], [2.63, 5.26, 31.59], [1.49, 3.61, 32.94], [-1.02, 6.77, 33.07], [-4.33, 4.44, 32.89], [3.81, 6.81, 33.07], [0.39, 5.29, 33.89], [2.01, 8.02, 33.8], [-0.37, 1.77, 52.56], [-1.45, 3.93, 52.53], [-1.45, 3.93, 50.21], [-0.38, 1.77, 50.2], [-0.37, 1.77, 47.82], [-1.45, 3.93, 47.82], [-1.45, 3.93, 45.43], [-0.37, 1.77, 45.43], [-0.37, 1.77, 43.03], [-1.45, 3.93, 43.03], [-1.45, 3.93, 40.64], [-0.37, 1.77, 40.64], [-0.35, 1.78, 38.27], [-1.46, 3.93, 38.24], [-1.43, 3.95, 35.94], [-0.35, 1.81, 36.01], [-2.53, 6.09, 52.56], [1.78, 2.85, 52.53], [1.79, 2.85, 50.21], [-2.53, 6.09, 50.2], [-2.53, 6.09, 47.82], [1.78, 2.85, 47.82], [1.78, 2.85, 45.43], [-2.53, 6.09, 45.43], [-2.53, 6.09, 43.03], [1.78, 2.85, 43.03], [1.78, 2.85, 40.64], [-2.53, 6.09, 40.64], [-2.56, 6.09, 38.28], [1.78, 2.88, 38.25], [1.8, 2.82, 35.8], [-2.57, 6.06, 36.02], [-1.45, 9.33, 52.56], [2.86, 6.09, 52.53], [2.86, 6.09, 50.21], [-1.45, 9.33, 50.2], [-1.45, 9.33, 47.82], [2.86, 6.09, 47.82], [2.86, 6.09, 45.43], [-1.45, 9.33, 45.43], [-1.45, 9.33, 43.03], [2.86, 6.09, 43.03], [2.86, 6.09, 40.64], [-1.45, 9.33, 40.64], [-1.45, 9.33, 38.28], [2.85, 6.1, 38.24], [2.97, 6.01, 35.88], [-1.44, 9.33, 36.0], [1.78, 8.25, 52.56], [-4.69, 5.01, 52.53], [-4.69, 5.01, 50.21], [1.78, 8.25, 50.2], [1.78, 8.25, 47.82], [-4.69, 5.01, 47.82], [-4.69, 5.01, 45.43], [1.78, 8.25, 45.43], [1.78, 8.25, 43.03], [-4.69, 5.01, 43.03], [-4.69, 5.01, 40.64], [1.78, 8.25, 40.64], [1.78, 8.24, 38.25], [-4.68, 4.98, 38.24], [-4.71, 5.09, 35.81], [1.81, 8.17, 35.72], [0.7, 5.01, 52.56], [-0.37, 7.17, 52.53], [-0.37, 7.17, 50.21], [0.7, 5.01, 50.2], [0.71, 5.01, 47.82], [-0.37, 7.17, 47.82], [-0.37, 7.17, 45.43], [0.71, 5.01, 45.43], [0.71, 5.01, 43.03], [-0.37, 7.17, 43.03], [-0.37, 7.17, 40.64], [0.71, 5.01, 40.64], [0.72, 5.02, 38.25], [-0.35, 7.17, 38.25], [-0.51, 7.2, 35.91], [0.68, 5.07, 35.87]], "largest_force_eV_per_A": 0.052}, "notes_on_the_results": {"warnings": ["Cu₂ZnSnS₄'s bare levels, and so the dipole, are those of its partly filled plane, and may be far from a real surface's. So may the line-up, where the crystals hardly bond.", "Alone, the slab of Cu₂ZnSnS₄ has rearranged, moving an atom of Zn by 1.3 Å. Its bare levels are that slab's, and the work is measured against it.", "The comparison with measurements ranked the pairs of endings by their works of separation less the learned potential's costs of cutting their faces, and wasn't repeated with this ranking."]}, "run_times": ["structure search with the learned potential PET-MAD and D3 (160 atoms): 279 s on 16 vCPUs (AMD EPYC).", "r²SCAN+rVV10 potentials and edges of a bulk crystal in our DFT code, 2 runs (2 to 8 atoms): 4 to 14 s each on 16 vCPUs (AMD EPYC).", "HSE06 band edges of a bulk crystal in our DFT code, 2 runs (2 to 8 atoms): 9 to 19 s each on 16 vCPUs (AMD EPYC).", "r²SCAN+rVV10 relaxation of a slab in our DFT code, 5 runs (80 to 160 atoms): 44 to 656 s each on 16 vCPUs (AMD EPYC, Intel Xeon).", "r²SCAN+rVV10 single point of a slab in our DFT code, 5 runs (80 to 160 atoms): 72 to 577 s each on 16 vCPUs (AMD EPYC).", "r²SCAN+rVV10 single points of two or three slabs that differ in their far faces, for the ranking, in our DFT code (80 to 96 atoms): 307 s on 16 vCPUs (Intel Xeon).", "HSE06 band edges of Cu₂ZnSnS₄, at listed points and over the zone, in our DFT code (8 atoms): 18 s on 16 vCPUs (AMD EPYC).", "HSE06 band edges of CaO, at listed points and over the zone, in our DFT code (2 atoms): 11 s on 16 vCPUs (AMD EPYC)."]}